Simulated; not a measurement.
{"property": "segregation of a dopant, solute or vacancy to a planar fault", "host": "C", "host_structure": "diamond-cubic", "fault": "coherent twin boundary on (1 1 1)", "guest": "Zr on a site of C, neutral", "series": ["Guests on sites of C at the coherent twin boundary on (1 1 1) in diamond-cubic C"], "definition": "A segregation energy is that of the cell with the guest at a site, less that with it at the reference, 9.0 Å from the fault's middle. A negative one means that the fault binds the guest. The record is for this charge alone, which needn't be the stable one.", "method": "r²SCAN, with plane waves and PAW, in a fixed periodic cell of 432 sites, in which the faults lie 19 Å apart and the guest 8.7 Å from its images. The learned potential PET-MAD, which knows no charge, relaxed 24 starts, with the guest or its neighbours pushed off each site. r²SCAN relaxed every atom, from each ideal site and from a form off it, and from six pushes of the guest or a neighbour, shaken and without symmetry. The plane waves faded out smoothly about a cutoff of 390 eV, with Gaussian smearing of 0.01 eV, and energies are taken to zero width. The k-mesh was 3×3×1, shifted off Γ. The DFT code's search for lower electronic states ran on each final structure, and included magnetic ones. HSE06 and PBEsol repeated the main sites as single points on r²SCAN's structures, at 390 and 390 eV. The structures were scaled by 0.998 for PBEsol, which brings the pure host to that functional's own volume. There is no spin–orbit coupling, and no vibration or temperature. Neighbours are listed out to 1.88 Å, or to 1.22 times the nearest one's distance if that is more.", "known_errors": "No segregation energy has been checked against a measurement. Wider or longer cells moved ten guests' energies by 0.003 eV (3%) on average, and at most by 0.019. A search with about three times the starts, and harder shakes, changed one of 32 cases drawn at random by over 0.01 eV: an interstitial H, by 0.08. None of those guests had a lone pair.", "doubts": ["Some of these results are doubtful; see the notes after them."], "lowest_site_near_the_fault": {"height_ang": -1.3}, "sites": [{"height_ang": -0.78, "r2SCAN": {"without_the_guest": {"stacking": "hexagonal", "neighbours_ang": "3 C at 1.543, 1 C at 1.565", "bader_charge_e": -0.01}, "neighbours_ang": "1 C at 1.896, 3 C at 1.940", "move_off_the_site_ang": 0.11, "bader_charge_e": 1.83, "gap_on_a_mesh_that_misses_the_band_edges_eV": 3.32}}, {"height_ang": -1.3, "r2SCAN": {"without_the_guest": {"stacking": "cubic", "neighbours_ang": "4 C at 1.542", "bader_charge_e": 0.01}, "neighbours_ang": "3 C at 1.938, 1 C at 1.953", "move_off_the_site_ang": 0.05, "bader_charge_e": 1.88, "gap_on_a_mesh_that_misses_the_band_edges_eV": 3.26}}, {"height_ang": -2.84, "r2SCAN": {"without_the_guest": {"stacking": "cubic", "neighbours_ang": "4 C at 1.541", "bader_charge_e": 0.0}, "neighbours_ang": "3 C at 1.882, 1 C at 2.115, 2 C at 2.242, 1 C at 2.267", "move_off_the_site_ang": 0.46, "bader_charge_e": 1.79, "gap_on_a_mesh_that_misses_the_band_edges_eV": 3.86}}, {"height_ang": -3.35, "r2SCAN": {"without_the_guest": {"stacking": "cubic", "neighbours_ang": "4 C at 1.542", "bader_charge_e": 0.0}, "neighbours_ang": "2 C at 1.886, 1 C at 1.894, 1 C at 2.114, 2 C at 2.251, 1 C at 2.257", "move_off_the_site_ang": 0.45, "bader_charge_e": 1.8, "gap_on_a_mesh_that_misses_the_band_edges_eV": 3.84}}, {"height_ang": -7.46, "r2SCAN": {"without_the_guest": {"stacking": "cubic", "neighbours_ang": "4 C at 1.541", "bader_charge_e": 0.0}, "neighbours_ang": "2 C at 1.886, 1 C at 1.894, 1 C at 2.114, 2 C at 2.250, 1 C at 2.258", "move_off_the_site_ang": 0.45, "bader_charge_e": 1.8, "gap_on_a_mesh_that_misses_the_band_edges_eV": 3.84}}, {"height_ang": -9.01, "role": "the reference", "stands_at_eV": 0.0, "r2SCAN": {"without_the_guest": {"stacking": "cubic", "neighbours_ang": "4 C at 1.541", "bader_charge_e": 0.0}, "neighbours_ang": "2 C at 1.886, 1 C at 1.894, 1 C at 2.114, 2 C at 2.250, 1 C at 2.258", "move_off_the_site_ang": 0.45, "bader_charge_e": 1.8, "gap_on_a_mesh_that_misses_the_band_edges_eV": 3.84}}], "change_in_the_fault's_energy_for_each_percent_of_those_sites_mJ_per_m2": {"about": "It's an estimate for dilute guests spread at random, with no segregation. One part sums the energies on the 8 atomic planes of C nearest the fault, and is uncertain by about 1.2, from the reference alone. The other is from the fault's own stress, as each per cent changes the lattice by +0.964%, taken as alike along all axes.", "r2SCAN": 0.8, "its_parts": {"from_the_lattice": 29.7}}, "relaxation_volume_at_the_reference_from_the_cell's_pressure_r2SCAN_ang3": 16.3, "clean_fault_r2SCAN": {"energy_mJ_per_m2": 122, "expansion_along_the_normal_ang": 0.028, "volume_for_each_site_ang3": 5.65}, "perfect_crystal_r2SCAN": {"space_group": "Fd-3m (227)", "unstrained_cell_to_which_the_indices_refer": {"a_ang": 3.56, "b_ang": 3.56, "c_ang": 3.56, "alpha": 90.0, "beta": 90.0, "gamma": 90.0}, "bulk_modulus_at_fixed_shape_and_sites_GPa": 452, "unstrained_gap_eV": 4.36}, "structures_r2SCAN": {"about": "The atoms are those nearest the guest, in Å from it, with z along the fault's normal.", "cell_ang": [[7.551, -4.36, 0.0], [0.0, 8.72, 0.0], [0.0, 0.0, 37.051]], "at_a_height_of_-0.78_ang": ["Zr 0.000 0.000 0.000", "C 0.000 0.000 1.896", "C -1.541 0.890 -0.772", "C 0.000 -1.780 -0.772", "C 1.542 0.890 -0.772", "C -1.282 0.740 2.076", "C 0.000 -1.481 2.076", "C 1.283 0.740 2.076", "C 1.313 2.219 -0.136", "C 2.578 0.028 -0.136", "C -1.265 -2.247 -0.136", "C 1.265 -2.247 -0.136", "C -2.578 0.028 -0.136", "C -1.313 2.219 -0.136", "C -1.308 0.755 -2.234", "C 0.000 -1.511 -2.234", "C 1.308 0.755 -2.234"], "at_the_reference": ["Zr 0.000 0.000 0.000", "C 1.183 1.187 -0.865", "C -0.436 -1.618 -0.865", "C -0.451 0.260 1.821", "C -1.720 0.993 -0.723", "C 2.225 0.265 -0.204", "C 0.883 -2.060 -0.204", "C 0.872 -0.503 2.021", "C 2.140 0.244 1.404", "C 0.858 -1.975 1.404", "C 2.151 -1.242 -0.709", "C 0.947 2.466 -0.188", "C -1.662 -2.054 -0.188", "C -1.680 -0.514 2.011", "C -0.394 1.712 2.011", "C 0.956 0.983 -2.303", "C -0.373 -1.320 -2.303"]}, "notes_on_the_results": {"doubts": ["The lowest form found isn't the same at every site, so a lower one may have been missed at some."]}, "run_times": ["r²SCAN relaxation of the perfect crystal, in the DFT code (2 atoms): 6 s on 8 vCPUs (AMD EPYC).", "r²SCAN relaxation of a fault, with single points of it and of the perfect crystal, in the DFT code (36 atoms): 49 s on 16 vCPUs (AMD EPYC).", "a search of a guest's sites and forms on the learned potential PET-MAD (432 atoms): 574 s on 32 vCPUs (Intel Xeon).", "r²SCAN runs of the wide cell without a guest, in the DFT code, 2 runs (432 atoms): 54 to 302 s each on 16 vCPUs (AMD EPYC, Intel Xeon).", "r²SCAN relaxation and single point of a guest at one site, in the DFT code, 48 runs (432 atoms): 523 to 2,089 s each on 16 vCPUs (AMD EPYC, AMD EPYC 9R45, Intel Xeon, Intel Xeon 6975P-C, Intel Xeon Platinum 8259CL).", "HSE06 single points on r²SCAN's structures, in the DFT code (432 atoms): 98 s on one H100.", "PBEsol search for the perfect crystal's volume, in the DFT code (2 atoms): 3 s on 8 vCPUs (AMD EPYC).", "PBEsol single points on r²SCAN's structures, in the DFT code, 3 runs (432 atoms): 337 to 420 s each on 16 vCPUs (AMD EPYC 9755, Intel Xeon, Intel Xeon 6975P-C)."]}